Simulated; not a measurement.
{"property": "how strain changes a point defect's energies", "host": "zinc-blende ZnSe", "formula": "ZnSe", "defect": "Cl on a site of Se", "symbol": "Cl_Se", "method": "Plane-wave PAW DFT, in a supercell of 256 sites with one k-point away from Γ, Gaussian smearing of 0.01 eV and no symmetry, at 0 K and without vibrations, dispersion or spin–orbit coupling. Each charge starts from its own lowest site, structure and spin, which a search of many sites, rebonded shapes and random moves had found in r²SCAN and HSE06, without strain and with an older build. HSE06 relaxed the atoms to 0.005 eV/Å without strain, and to 0.01 at each strain of the series. DD-r²SCAN and r²SCAN each moved the atoms again, without strain. Each method has its own lattice and elastic constants, and its cutoff's middle is 390 eV in HSE06, 450 eV in DD-r²SCAN and 450 eV in r²SCAN. DD-r²SCAN is a dielectric-dependent global hybrid on r²SCAN, whose 15.6% of exact exchange is the inverse of r²SCAN's optical permittivity. G₀W₀ gives only the slope of the host's gap, on r²SCAN's orbitals and lattice and among 6×6×6 k-points. Each relaxed cell was searched for lower electronic states. A strained one starts from the unstrained structure and magnetic order, so another form may come lower under strain. Dipoles come from the stress less the perfect supercell's, averaged over the defect's own symmetry. Charged formation energies have Kumagai and Oba's correction, with r²SCAN's static permittivity and its slope in the strain. Their dipoles take the band edge's own slope, in place of the program's estimated offset.", "known_error": "Against measurements, and as a share of their mean size, HSE06 missed the volumes of 12 dopants in Si, Ge, GaAs and diamond by 20% on average, the pressure shifts of 16 levels in Si, Ge, GaAs and InP by 19%, and the traceless dipoles of 6 defects in Si and diamond by 26%, with every clear sign right. Most of those levels' shifts are largely the band's own. No other host was checked, and so no oxide or nitride.", "definitions": "Strain and stress are positive in tension. The conventional cell's a lies along x and its b in the plane of x and y, and tensors are listed as xx, yy, zz, yz, xz and xy. The elastic dipole is minus the formation energy's slope in the strain, with the atoms' chemical potentials fixed. The relaxation volume is that energy's slope in the pressure, where 1 Å³ is 6.24 meV/GPa. It's the crystal's change of volume at a fixed number of sites. An atom's listed neighbours are only its nearest, and may leave out bonds that are over about a tenth longer. A charged defect's values depend on where its electrons go, and have the Fermi level tied to the valence band's top unless they name the conduction band. Where a strain splits either edge, dipoles and slopes take its mean, while the series takes the highest valence state and the lowest conduction one. Under biaxial strain the crystal is a film on the named plane with a free face, and under uniaxial stress a bar along the named direction with free sides, both by linear elasticity.", "notes": [], "host_crystal": {"space_group": "F-43m", "a_b_c_Å": {"HSE06": [5.701, 5.701, 5.701], "DD-r²SCAN": [5.664, 5.664, 5.664], "r²SCAN": [5.667, 5.667, 5.667]}, "volume_per_atom_Å3": {"HSE06": 23.16, "DD-r²SCAN": 22.71, "r²SCAN": 22.74}, "bulk_modulus_GPa": {"HSE06": 62, "DD-r²SCAN": 67, "r²SCAN": 65}, "elastic_constants_in_HSE06_GPa": {"C11": 87, "C12": 50, "C44": 40}, "band_gap_eV": {"HSE06": 2.34, "DD-r²SCAN": 2.82, "r²SCAN": 1.88}, "gap_under_pressure_meV_per_GPa": {"HSE06": 72.1, "DD-r²SCAN": 69.9, "r²SCAN": 65.6, "G₀W₀": 77.5}, "dipole_to_add_per_unit_charge_for_the_conduction_band_in_HSE06_eV": [4.5, 4.5, 4.5, 0.0, 0.0, 0.0]}, "states": [{"charge": 1, "net_spin_μB": 0, "structure_in_HSE06": {"point_group_within_0.04_Å": "-43m", "in_words": "One Cl has 4 Zn at 2.65 to 2.66 Å, and lies on a site of Se, which in the perfect crystal has 4 neighbours at a mean 2.47 Å.", "nearest_atoms_Å": ["Cl 0.00 0.00 0.00", "Zn -1.53 -1.53 -1.53", "Zn 1.53 1.53 -1.53", "Zn -1.53 1.53 1.53", "Zn 1.54 -1.54 1.54"]}, "Bader_charges_and_volumes_in_HSE06": "Cl -0.69 e and 29.9 Å³; the perfect host's Se -0.86 e and 31.6 Å³; the perfect host's Zn +0.86 e and 14.7 Å³", "elastic_dipole_eV": {"HSE06": [2.2, 2.2, 2.2, 0.0, 0.0, 0.0], "DD-r²SCAN": [2.1, 2.1, 2.1, 0.0, 0.0, 0.0], "r²SCAN": [2.1, 2.1, 2.1, 0.0, 0.0, 0.0]}, "relaxation_volume_Å3": {"HSE06": 5.6, "DD-r²SCAN": 5.0, "r²SCAN": 5.3}, "relaxation_volume_with_the_Fermi_level_at_the_conduction_band_Å3": {"HSE06": 17.2, "DD-r²SCAN": 16.2, "r²SCAN": 15.8}, "slopes_of_the_formation_energy": {"meV_per_%_of_biaxial_strain": {"(0 0 1)": {"HSE06": -19, "DD-r²SCAN": -17, "r²SCAN": -18}}, "meV_per_%_of_strain_under_uniaxial_stress": {"[1 1 0]": {"HSE06": -9, "DD-r²SCAN": -9, "r²SCAN": -9}}}}], "agreement_of_the_methods": "Each of the defect's volumes and slopes has 3 methods. Of the 4 that aren't close to zero, they agree on every sign, and their range is a median 8% of the largest size.", "series_in_HSE06": {"hydrostatic_pressure": {"volume_change_%": [-1.5, 0.0, 1.5], "pressure_GPa": [0.97, 0.0, -0.9], "band_gap_eV": [2.405, 2.338, 2.271], "charge_+1": {"change_in_formation_energy_meV": [32, 0, -34], "the_same_at_the_conduction_band_meV": [100, 0, -101], "mean_distance_from_Cl_to_its_4_nearest_Zn_Å": [2.632, 2.656, 2.679]}}, "biaxial_strain_on_(0 0 1)": {"strain_%": [-2.0, -1.0, 0.0, 1.0, 2.0], "stress_GPa": [-1.68, -0.82, 0.0, 0.77, 1.49], "volume_change_per_unit_strain": 0.85, "band_gap_eV": [2.349, 2.346, 2.338, 2.247, 2.16], "rise_of_the_valence_top_beyond_its_mean_slope_meV": [60, 28, 0, 51, 98], "what_spin–orbit_coupling_would_add_to_that_rise_meV": [1, 0, 0, -23, -39], "charge_+1": {"change_in_formation_energy_meV": [88, 45, 0, 30, 52], "the_same_at_the_conduction_band_meV": [100, 53, 0, -60, -125], "mean_distance_from_Cl_to_its_4_nearest_Zn_Å": [2.63, 2.642, 2.656, 2.669, 2.683]}}, "uniaxial_stress_along_[1 1 0]": {"strain_%": [-1.0, 0.0, 1.0], "stress_GPa": [-0.81, 0.0, 0.78], "volume_change_per_unit_strain": 0.43, "band_gap_eV": [2.31, 2.338, 2.292], "rise_of_the_valence_top_beyond_its_mean_slope_meV": [45, 0, 26], "what_spin–orbit_coupling_would_add_to_that_rise_meV": [-20, 0, -5], "charge_+1": {"change_in_formation_energy_meV": [53, 0, 15], "the_same_at_the_conduction_band_meV": [25, 0, -31], "mean_distance_from_Cl_to_its_4_nearest_Zn_Å": [2.649, 2.656, 2.663]}}}, "run_times": ["HSE06 relaxation and search for lower states of the perfect supercell, in the DFT code (256 atoms): 89 s on one H100.", "HSE06 relaxation and search for lower states, in the DFT code (256 atoms): 102 s on one H100.", "HSE06 relaxations and searches for lower states under strain of the perfect supercell, in the DFT code, 3 runs (256 atoms): 170 to 328 s each on one H100.", "HSE06 relaxations and searches for lower states under strain, in the DFT code (256 atoms): 699 s on one H100.", "DD-r²SCAN relaxation and search for lower states of the perfect supercell, in the DFT code (256 atoms): 132 s on one H100.", "DD-r²SCAN relaxation and search for lower states, in the DFT code (256 atoms): 140 s on one H100.", "r²SCAN relaxation and search for lower states of the perfect supercell, in the DFT code (256 atoms): 343 s on 32 vCPUs (Intel Xeon).", "r²SCAN relaxation and search for lower states, in the DFT code (256 atoms): 471 s on 32 vCPUs (Intel Xeon 6975P-C)."]}